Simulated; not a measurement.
{"series": "Core-level shifts of the host's atoms around a guest on a site of O next to Hf on a site of Al in α-Al₂O₃", "what_changes": "the guest and the charge, and with them at times the shape or the kind of site", "about": "These values are gathered from the members' own records, and the series may have further members that aren't given here. A pair of members is compared in the methods that have both. The methods disagree on it if two put it in opposite orders, each by more than any stated margin, and it's otherwise too close to tell if one is within that margin. Signs are counted likewise. A percentage is null where the mean size is within the margin. Agreement between methods doesn't show that they're right.", "quantities": [{"quantity": "the O 1s shift of any O that is bonded to H, or else of the defect's own O, or else of the one whose bonds it changes most, or if our count of bonds finds none, of the one within 5.5 Å that has the largest initial-state shift, against its own site in the perfect crystal (or, if it's on none, the mean of the sites), in eV", "methods_and_checks": ["Each is a ΔSCF shift in VASP, with a whole core hole, on r²SCAN's structure in a cell of 190 sites, and is positive for a higher binding energy. A small v is a vacancy. This method missed its lab check: r²SCAN's shifts of hosts' atoms were a mean 56% off those measured for the same bonds at surfaces, at interfaces and in films, mostly too large at charged defects and too small at neutral ones, and its shifts of guests were 89% off. That of Si–H in silicon had the wrong sign, and no metal's line was checked."], "members": [{"member": "C_O–Hf_Al(+1)", "note": "The O is on or near a site of its own, 2.0 Å from the nearest part of the defect, and has 3 Al at 1.81 to 2.12 Å and 1 Hf at 1.97 Å.", "r²SCAN": 0.28, "HSE06": 0.32, "PBEsol": 0.27}, {"member": "F_O–Hf_Al(0)", "note": "The O is on or near a site of its own, 2.0 Å from the nearest part of the defect, and has 2 Al at 1.77 to 1.79 Å and 1 Hf at 2.05 Å.", "r²SCAN": -1.13, "HSE06": -1.12, "PBEsol": -1.04}], "agreement": {"margin": 0.1, "all methods": {"on_each_member's_sign": {"agree": 2, "disagree": 0}, "on_each_pair's_order": {"agree": 1, "disagree": 0}}, "HSE06 against r²SCAN": {"on_each_member's_sign": {"agree": 2, "disagree": 0}, "on_each_pair's_order": {"agree": 1, "disagree": 0}, "mean_difference": 0.025, "mean_absolute_difference_as_percent_of_the_mean_size": 3.5, "mean_absolute_difference_in_changes_between_members_as_percent_of_their_mean_size": 2.1}, "PBEsol against r²SCAN": {"on_each_member's_sign": {"agree": 2, "disagree": 0}, "on_each_pair's_order": {"agree": 1, "disagree": 0}, "mean_difference": 0.04, "mean_absolute_difference_as_percent_of_the_mean_size": 7.1, "mean_absolute_difference_in_changes_between_members_as_percent_of_their_mean_size": 7.1}}}, {"quantity": "the Al 2p shift of the defect's own Al, or else of the one whose bonds it changes most, or if our count of bonds finds none, of the one within 5.5 Å that has the largest initial-state shift, against its own site in the perfect crystal (or, if it's on none, the mean of the sites), in eV", "methods_and_checks": ["Each is a ΔSCF shift in VASP, with a whole core hole, on r²SCAN's structure in a cell of 190 sites, and is positive for a higher binding energy. A small v is a vacancy. This method missed its lab check: r²SCAN's shifts of hosts' atoms were a mean 56% off those measured for the same bonds at surfaces, at interfaces and in films, mostly too large at charged defects and too small at neutral ones, and its shifts of guests were 89% off. That of Si–H in silicon had the wrong sign, and no metal's line was checked. In our tests on a few gas molecules, the frozen core of this PAW file for Al put two Al 2p shifts a mean 0.15 eV (12%) off all-electron ΔSCF's in PySCF."], "members": [{"member": "C_O–Hf_Al(-1)", "note": "The Al is on or near a site of its own, 1.9 Å from the nearest part of the defect, and has 1 C at 1.85 Å and 5 O at 1.88 to 2.07 Å.", "r²SCAN": -1.67, "HSE06": -1.66, "PBEsol": -1.58}, {"member": "F_O–Hf_Al(-2)", "note": "The Al is on or near a site of its own, 1.8 Å from the nearest part of the defect, and has 1 F at 1.82 Å and 5 O at 1.96 to 2.10 Å.", "r²SCAN": -1.91, "HSE06": -1.85, "PBEsol": -1.84}], "agreement": {"margin": 0.1, "all methods": {"on_each_member's_sign": {"agree": 2, "disagree": 0}, "on_each_pair's_order": {"agree": 1, "disagree": 0}}, "HSE06 against r²SCAN": {"on_each_member's_sign": {"agree": 2, "disagree": 0}, "on_each_pair's_order": {"agree": 1, "disagree": 0}, "mean_difference": 0.035, "mean_absolute_difference_as_percent_of_the_mean_size": 2.0, "mean_absolute_difference_in_changes_between_members_as_percent_of_their_mean_size": 20.8}, "PBEsol against r²SCAN": {"on_each_member's_sign": {"agree": 2, "disagree": 0}, "on_each_pair's_order": {"agree": 1, "disagree": 0}, "mean_difference": 0.08, "mean_absolute_difference_as_percent_of_the_mean_size": 4.5, "mean_absolute_difference_in_changes_between_members_as_percent_of_their_mean_size": 8.3}}}]}